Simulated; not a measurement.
{"property": "how strain changes a point defect's energies", "host": "β-Ga2O3", "formula": "Ga2O3", "defect": "Hf on a site of Ga paired with Mg on a site of Ga", "symbol": "Hf_Ga–Mg_Ga", "method": "Plane-wave PAW DFT, in a supercell of 170 sites with one k-point away from Γ, Gaussian smearing of 0.01 eV and no symmetry, at 0 K and without vibrations, dispersion or spin–orbit coupling. Each charge starts from its own lowest site, structure and spin, which a search of many sites, rebonded shapes and random moves had found in r²SCAN and HSE06, without strain and with an older build. HSE06 relaxed the atoms to 0.005 eV/Å without strain, and to 0.01 at each strain of the series. DD-r²SCAN, r²SCAN and HSEsol each moved the atoms again, without strain. Each method has its own lattice and elastic constants, and its cutoff's middle is 510 eV in HSE06, 570 eV in DD-r²SCAN, 570 eV in r²SCAN and 570 eV in HSEsol. DD-r²SCAN is a dielectric-dependent global hybrid on r²SCAN, whose 26.5% of exact exchange is the inverse of r²SCAN's optical permittivity. G₀W₀ gives only the slope of the host's gap, on r²SCAN's orbitals and lattice and among 4×2×2 k-points, and warned that its gap or screening isn't converged. Each relaxed cell was searched for lower electronic states, with an open shell's net spin held. A strained one starts from the unstrained structure and magnetic order, so another form may come lower under strain. Dipoles come from the stress less the perfect supercell's, averaged over the defect's own symmetry. Charged formation energies have Kumagai and Oba's correction, with r²SCAN's static permittivity and its slope in the strain. Their dipoles take the band edge's own slope, in place of the program's estimated offset.", "known_error": "Against measurements, and as a share of their mean size, HSE06 missed the volumes of 12 dopants in Si, Ge, GaAs and diamond by 20% on average, the pressure shifts of 16 levels in Si, Ge, GaAs and InP by 19%, and the traceless dipoles of 6 defects in Si and diamond by 26%, with every clear sign right. Most of those levels' shifts are largely the band's own. No other host was checked, and so no oxide or nitride.", "definitions": "Strain and stress are positive in tension. The conventional cell's a lies along x and its b in the plane of x and y, and tensors are listed as xx, yy, zz, yz, xz and xy. The elastic dipole is minus the formation energy's slope in the strain, with the atoms' chemical potentials fixed. The relaxation volume is that energy's slope in the pressure, where 1 Å³ is 6.24 meV/GPa. It's the crystal's change of volume at a fixed number of sites. An atom's listed neighbours are only its nearest, and may leave out bonds that are over about a tenth longer. A charged defect's values depend on where its electrons go, and have the Fermi level tied to the valence band's top unless they name the conduction band. Where a strain splits either edge, dipoles and slopes take its mean, while the series takes the highest valence state and the lowest conduction one. Under biaxial strain the crystal is a film on the named plane with a free face, and under uniaxial stress a bar along the named direction with free sides, both by linear elasticity. The values hold only for the printed form and its copies under the host's symmetry. Any form on an unlike site or along an unlike bond wasn't strained, though it can lie close in energy and have slopes of the other sign.", "notes": ["All the methods share a supercell and k-point that needn't have the host's symmetry. Where an unpaired electron has nearly equal orbitals to choose from, that can pick one or turn the dipole.", "r²SCAN has no value for the charge +1, since its spin was shared out differently."], "host_crystal": {"space_group": "C2/m", "a_b_c_Å": {"HSE06": [12.279, 3.042, 5.808], "DD-r²SCAN": [12.163, 3.017, 5.77], "r²SCAN": [12.256, 3.04, 5.809], "HSEsol": [12.166, 3.019, 5.764]}, "β_in_HSE06_degrees": 103.8, "volume_per_atom_Å3": {"HSE06": 10.53, "DD-r²SCAN": 10.28, "r²SCAN": 10.51, "HSEsol": 10.28}, "bulk_modulus_GPa": {"HSE06": 181, "DD-r²SCAN": 197, "r²SCAN": 181, "HSEsol": 190}, "elastic_constants_in_HSE06_GPa": {"C11": 246, "C12": 127, "C13": 135, "C15": -19, "C22": 357, "C23": 81, "C25": 14, "C33": 358, "C35": 8, "C44": 52, "C46": 18, "C55": 76, "C66": 99}, "band_gap_eV": {"HSE06": 4.19, "DD-r²SCAN": 5.74, "r²SCAN": 3.02, "HSEsol": 4.31}, "gap_under_pressure_meV_per_GPa": {"HSE06": 46.3, "DD-r²SCAN": 44.7, "r²SCAN": 45.0, "HSEsol": 44.4, "G₀W₀": 53.8}, "dipole_to_add_per_unit_charge_for_the_conduction_band_in_HSE06_eV": [8.4, 7.8, 9.0, 0.0, -0.6, 0.0]}, "states": [{"charge": 1, "net_spin_μB": 1, "structure_in_HSE06": {"point_group_within_0.04_Å": "1", "in_words": "One Mg has 6 O at 1.99 to 2.12 Å, and lies on a site of Ga, which in the perfect crystal has 6 neighbours at a mean 2.00 Å. One Hf has 6 O at 1.97 to 2.18 Å, and lies on a site of Ga, which in the perfect crystal has 6 neighbours at a mean 2.00 Å. The largest moments, in μB, are 0.82 on O.", "nearest_atoms_Å": ["Mg -0.01 -1.52 0.07", "Hf 0.01 1.52 -0.07", "O -1.94 -1.51 -0.40", "O 0.39 0.00 -1.27", "O -2.01 1.53 -0.38", "O 0.35 3.15 -1.24", "O 1.95 -1.52 0.69", "O -0.13 -3.12 1.40", "O -0.13 0.06 1.46", "O 1.99 1.55 0.66", "O 0.31 -3.12 -1.28", "O -0.14 3.11 1.42"]}, "Bader_charges_and_volumes_in_HSE06": "Mg +1.76 e and 4.5 Å³; Hf +2.76 e and 9.6 Å³; the perfect host's Ga +2.01 e and 7.7 Å³; the perfect host's O -1.34 e and 12.4 Å³", "elastic_dipole_eV": {"HSE06": [12.1, 14.4, 14.2, -0.8, 1.9, -0.1], "DD-r²SCAN": [13.5, 16.0, 15.4, -0.8, 2.1, -0.1], "HSEsol": [12.3, 14.8, 14.4, -0.7, 1.9, 0.0]}, "relaxation_volume_Å3": {"HSE06": 11.9, "DD-r²SCAN": 12.0, "HSEsol": 11.5}, "relaxation_volume_with_the_Fermi_level_at_the_conduction_band_Å3": {"HSE06": 19.3, "DD-r²SCAN": 19.2, "HSEsol": 18.6}, "slopes_of_the_formation_energy": {"meV_per_%_of_biaxial_strain": {"(0 0 1)": {"HSE06": -182, "DD-r²SCAN": -201, "HSEsol": -182}}, "meV_per_%_of_strain_under_uniaxial_stress": {"[1 0 0]": {"HSE06": -40, "DD-r²SCAN": -46, "HSEsol": -40}}}}, {"charge": 0, "net_spin_μB": 0, "structure_in_HSE06": {"point_group_within_0.1_Å": "1", "in_words": "One Mg has 6 O at 1.99 to 2.21 Å, and lies on a site of Ga, which in the perfect crystal has 6 neighbours at a mean 2.00 Å. One Hf has 6 O at 1.97 to 2.19 Å, and lies on a site of Ga, which in the perfect crystal has 6 neighbours at a mean 2.00 Å.", "nearest_atoms_Å": ["Mg 0.01 -1.54 0.03", "Hf -0.01 1.54 -0.03", "O 0.39 0.05 -1.25", "O 0.40 -3.08 -1.18", "O -1.96 -1.45 -0.34", "O -2.02 1.58 -0.35", "O 0.33 3.19 -1.19", "O 1.95 -1.45 0.76", "O -0.14 -3.06 1.46", "O -0.14 0.10 1.49", "O 1.98 1.61 0.70", "O -0.15 3.15 1.45"]}, "Bader_charges_and_volumes_in_HSE06": "Mg +1.75 e and 4.5 Å³; Hf +2.76 e and 9.6 Å³", "elastic_dipole_eV": {"HSE06": [11.5, 12.6, 12.2, -0.2, 0.7, 0.0], "DD-r²SCAN": [12.5, 13.9, 13.3, -0.2, 0.7, -0.1], "r²SCAN": [11.2, 12.3, 11.8, -0.1, 0.6, 0.0], "HSEsol": [11.7, 13.1, 12.6, -0.1, 0.6, 0.0]}, "relaxation_volume_Å3": {"HSE06": 10.6, "DD-r²SCAN": 10.7, "r²SCAN": 10.4, "HSEsol": 10.4}, "slopes_of_the_formation_energy": {"meV_per_%_of_biaxial_strain": {"(0 0 1)": {"HSE06": -168, "DD-r²SCAN": -181, "r²SCAN": -162, "HSEsol": -168}}, "meV_per_%_of_strain_under_uniaxial_stress": {"[1 0 0]": {"HSE06": -41, "DD-r²SCAN": -44, "r²SCAN": -39, "HSEsol": -41}}}}], "levels": [{"transition": "(+1/0)", "above_the_valence_band_eV": {"HSE06": 0.49, "DD-r²SCAN": 1.25, "HSEsol": 0.41}, "growth_of_its_distance_from_the_valence_band_meV_per_GPa": {"HSE06": -8, "DD-r²SCAN": -8, "HSEsol": -7}, "growth_of_its_distance_from_the_conduction_band_meV_per_GPa": {"HSE06": 54, "DD-r²SCAN": 53, "HSEsol": 51}}], "agreement_of_the_methods": "Each of the defect's volumes and slopes has 3 to 4 methods. Of the 9 that aren't close to zero, they agree on every sign, and their range is a median 10% of the largest size. They agree on the order of the charges' volumes.", "series_in_HSE06": {"hydrostatic_pressure": {"volume_change_%": [-1.5, 0.0, 1.5], "pressure_GPa": [2.8, 0.0, -2.63], "band_gap_eV": [4.316, 4.19, 4.065], "charge_+1": {"change_in_formation_energy_meV": [200, 0, -199], "the_same_at_the_conduction_band_meV": [326, 0, -324], "mean_distance_from_Mg_to_its_6_nearest_O_Å": [2.055, 2.068, 2.082], "mean_distance_from_Hf_to_its_6_nearest_O_Å": [2.07, 2.077, 2.083]}, "charge_0": {"change_in_formation_energy_meV": [181, 0, -179], "mean_distance_from_Mg_to_its_6_nearest_O_Å": [2.063, 2.077, 2.091], "mean_distance_from_Hf_to_its_6_nearest_O_Å": [2.07, 2.076, 2.083]}, "(+1/0)_above_the_valence_band_eV": [0.472, 0.492, 0.512]}, "biaxial_strain_on_(0 0 1)": {"strain_%": [-2.0, -1.0, 0.0, 1.0, 2.0], "stress_GPa": [-7.17, -3.62, 0.0, 3.62, 7.17], "volume_change_per_unit_strain": 1.39, "band_gap_eV": [4.386, 4.293, 4.19, 4.038, 3.861], "rise_of_the_valence_top_beyond_its_mean_slope_meV": [-2, -1, 0, 41, 98], "charge_+1": {"change_in_formation_energy_meV": [353, 178, 0, -140, -267], "the_same_at_the_conduction_band_meV": [549, 281, 0, -292, -596], "mean_distance_from_Mg_to_its_6_nearest_O_Å": [2.045, 2.056, 2.068, 2.081, 2.093], "mean_distance_from_Hf_to_its_6_nearest_O_Å": [2.065, 2.071, 2.077, 2.083, 2.089]}, "charge_0": {"change_in_formation_energy_meV": [325, 166, 0, -170, -342], "mean_distance_from_Mg_to_its_6_nearest_O_Å": [2.052, 2.064, 2.077, 2.09, 2.104], "mean_distance_from_Hf_to_its_6_nearest_O_Å": [2.064, 2.07, 2.076, 2.083, 2.089]}, "(+1/0)_above_the_valence_band_eV": [0.463, 0.479, 0.492, 0.462, 0.416]}, "uniaxial_stress_along_[1 0 0]": {"strain_%": [-1.0, 0.0, 1.0], "stress_GPa": [-1.6, 0.0, 1.59], "volume_change_per_unit_strain": 0.39, "band_gap_eV": [4.221, 4.19, 4.157], "charge_+1": {"change_in_formation_energy_meV": [40, 0, -36], "the_same_at_the_conduction_band_meV": [71, 0, -69], "mean_distance_from_Mg_to_its_6_nearest_O_Å": [2.066, 2.068, 2.07], "mean_distance_from_Hf_to_its_6_nearest_O_Å": [2.075, 2.077, 2.078]}, "charge_0": {"change_in_formation_energy_meV": [42, 0, -40], "mean_distance_from_Mg_to_its_6_nearest_O_Å": [2.074, 2.077, 2.079], "mean_distance_from_Hf_to_its_6_nearest_O_Å": [2.075, 2.076, 2.078]}, "(+1/0)_above_the_valence_band_eV": [0.493, 0.492, 0.488]}}, "run_times": ["HSE06 relaxation and search for lower states of the perfect supercell, in the DFT code (170 atoms): 29 s on one H200.", "HSE06 relaxation and search for lower states, in the DFT code, 2 runs (170 atoms): 33 to 44 s each on one H100.", "HSE06 relaxations and searches for lower states under strain of the perfect supercell, in the DFT code, 2 runs (170 atoms): 53 to 57 s each on one H200.", "HSE06 relaxations and searches for lower states under strain of the perfect supercell, in the DFT code (170 atoms): 91 s on one H100.", "HSE06 relaxations and searches for lower states under strain, in the DFT code, 2 runs (170 atoms): 200 to 259 s each on one H100.", "DD-r²SCAN relaxation and search for lower states of the perfect supercell, in the DFT code (170 atoms): 42 s on one H200.", "DD-r²SCAN relaxation and search for lower states, in the DFT code, 2 runs (170 atoms): 43 to 58 s each on one H100.", "r²SCAN relaxation and search for lower states of the perfect supercell, in the DFT code (170 atoms): 139 s on 8 vCPUs (AMD EPYC).", "r²SCAN relaxation and search for lower states, in the DFT code, 2 runs (170 atoms): 230 to 776 s each on 8 vCPUs (AMD EPYC 9755).", "HSEsol relaxation and search for lower states of the perfect supercell, in the DFT code (170 atoms): 41 s on one H100.", "HSEsol relaxation and search for lower states, in the DFT code, 2 runs (170 atoms): 45 to 52 s each on one H100."]}